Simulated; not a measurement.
{"material": "amorphous Sb₁₃Ge₉S₅₅.₄Te₂₂.₆", "family": "chalcogenide glasses", "design": {"Ge": 9, "As": 0, "Sb": 13, "Si": 0, "Ga": 0, "chalcogens": {"S": 71, "Te": 29}}, "nominal_atomic_percent": {"Sb": 13, "Ge": 9, "S": 55.38, "Te": 22.62}, "method": "One small cell of this glass. Two learned potentials were used, both NEPs fitted to r²SCAN-D3. The second is the first, fitted further with 1,739 structures of Sb with S, Se or Te. The second quenched this cell from the melt, at the density of its own larger glasses. The first's quench, which is also among the runs, only gave the glass's own record its density. r²SCAN-D3 in the DFT code relaxed the atoms without spin, with the volume held, and HSE06 was run on the result. A gap lies between a cell's highest filled and lowest empty levels at Γ. The gap without tail states leaves about four orbitals per hundred atoms out of each band. The formation energy is from the elements' crystals, with no correction. The quench is many orders of magnitude faster than any real melt's, and the glass has no hydrogen or pores, so a deposited film may be denser or lighter. This composition may crystallise or unmix when it is really melted. The potentials' structures are approximate, which can leave the gaps a little too narrow, and the second's haven't been compared with measurements.", "check_against_measurements": "None of these values has been checked against measurements.", "atoms_in_the_cell": {"Ge": 7, "S": 44, "Sb": 10, "Te": 18}, "shows_crystalline_order": false, "formation_energy_ev_per_atom": -0.077, "r2scan_gap_ev": null, "r2scan_gap_without_tail_states_ev": 1.516, "hse06_gap_ev": null, "hse06_gap_without_tail_states_ev": 1.991, "relaxation": {"converged": true, "largest_force_left_ev_per_angstrom": 0.035}, "structure_from_the_learned_potential": {"cubic_cell_side_angstrom": 13.34, "positions_angstrom": {"Ge": [[1.643, 11.383, 3.397], [12.675, 7.891, 8.96], [11.951, 13.053, 13.095], [2.167, 8.535, 10.474], [9.069, 12.42, 0.289], [0.761, 2.25, 13.046], [0.006, 0.739, 10.123]], "S": [[12.01, 0.354, 8.555], [8.836, 9.464, 2.783], [12.011, 9.36, 10.451], [6.306, 6.767, 6.479], [4.683, 10.251, 1.837], [4.764, 4.021, 5.96], [2.049, 5.245, 10.399], [11.267, 8.266, 7.288], [10.326, 5.007, 6.239], [7.23, 12.585, 6.53], [9.804, 8.079, 13.031], [7.42, 8.076, 7.513], [10.061, 0.31, 12.028], [10.54, 5.739, 3.005], [7.819, 4.995, 0.063], [12.805, 1.203, 1.19], [11.86, 6.086, 1.455], [7.448, 10.446, 3.916], [1.644, 4.026, 0.727], [6.439, 7.873, 11.724], [2.863, 11.671, 7.065], [10.479, 10.782, 5.702], [10.48, 2.073, 4.202], [0.091, 12.339, 11.607], [11.503, 4.801, 13.259], [3.51, 10.242, 10.498], [0.396, 12.873, 4.476], [8.398, 13.155, 8.134], [6.626, 1.673, 11.924], [12.363, 2.778, 4.509], [0.638, 5.378, 6.266], [12.138, 5.802, 9.488], [1.447, 8.23, 8.364], [3.271, 6.665, 11.191], [8.05, 0.51, 1.703], [1.18, 9.584, 4.64], [2.655, 1.17, 12.534], [1.146, 11.164, 1.27], [4.909, 2.434, 1.742], [7.476, 10.943, 13.14], [12.85, 2.658, 11.232], [5.972, 0.594, 10.311], [7.421, 12.533, 9.809], [10.975, 11.49, 1.033]], "Sb": [[8.377, 9.376, 11.444], [0.476, 11.235, 6.362], [5.773, 0.393, 0.657], [8.873, 12.323, 4.663], [3.843, 3.367, 13.061], [7.001, 7.232, 0.747], [9.942, 6.324, 8.234], [12.277, 3.632, 6.868], [9.632, 5.804, 11.926], [9.511, 3.518, 2.383]], "Te": [[1.32, 4.886, 3.991], [1.816, 1.631, 6.722], [2.684, 9.187, 0.859], [10.454, 8.668, 4.409], [5.344, 9.118, 8.96], [7.35, 6.602, 4.226], [3.363, 6.807, 3.964], [4.299, 9.827, 6.464], [4.336, 1.721, 5.53], [3.358, 4.834, 8.184], [4.188, 12.042, 3.434], [7.299, 3.424, 7.993], [2.488, 1.157, 9.317], [5.703, 4.942, 9.68], [7.216, 3.891, 3.98], [0.184, 8.554, 12.173], [9.469, 3.248, 9.595], [4.251, 6.409, 1.382]]}}, "structure_relaxed_by_dft": {"cubic_cell_side_angstrom": 13.34, "positions_angstrom": {"Ge": [[1.554, 11.075, 3.432], [12.563, 7.808, 8.866], [11.999, 13.132, 13.211], [2.041, 8.581, 10.58], [9.153, 12.553, 0.394], [0.894, 2.218, 13.143], [0.133, 0.777, 10.276]], "S": [[12.263, 0.59, 8.455], [8.798, 9.647, 2.612], [11.812, 9.146, 10.473], [6.528, 6.747, 6.655], [4.292, 10.081, 1.111], [4.837, 3.747, 6.42], [2.193, 5.201, 10.582], [11.187, 8.486, 7.275], [9.783, 5.318, 6.015], [7.63, 11.659, 7.039], [9.731, 8.075, 13.25], [7.807, 8.235, 7.17], [10.133, 0.697, 12.379], [10.156, 5.654, 2.595], [7.864, 4.905, 12.861], [13.066, 1.11, 1.321], [11.811, 5.93, 1.342], [7.47, 10.374, 3.991], [1.793, 4.002, 0.737], [6.476, 8.119, 12.026], [3.67, 11.97, 6.397], [10.958, 11.105, 4.822], [10.298, 2.141, 4.172], [0.014, 12.333, 11.625], [11.557, 4.795, 13.034], [3.388, 10.357, 10.645], [0.82, 12.952, 4.348], [8.292, 13.295, 8.199], [6.268, 1.317, 11.967], [12.161, 3.042, 4.321], [0.429, 5.542, 6.321], [12.121, 5.694, 9.206], [1.367, 8.309, 8.471], [3.286, 6.766, 11.254], [7.902, 0.338, 1.891], [1.094, 9.629, 5.062], [2.736, 1.137, 12.445], [0.807, 10.559, 1.447], [4.891, 2.176, 1.725], [7.618, 11.126, 13.029], [12.885, 2.614, 11.392], [5.948, 13.178, 10.563], [7.897, 12.617, 10.056], [11.014, 11.549, 1.095]], "Sb": [[8.531, 9.345, 11.53], [1.14, 11.713, 6.453], [5.676, 0.068, 0.732], [8.794, 12.244, 4.94], [3.962, 3.319, 13.056], [7.443, 7.025, 0.694], [9.669, 6.659, 8.042], [11.828, 4.002, 6.623], [9.77, 5.781, 11.501], [9.452, 3.293, 2.119]], "Te": [[1.496, 4.928, 4.282], [0.846, 1.616, 7.109], [2.382, 8.624, 1.24], [10.519, 8.838, 4.121], [5.232, 9.636, 9.253], [7.334, 6.552, 4.253], [4.576, 6.834, 3.804], [4.353, 9.682, 6.644], [3.096, 2.794, 5.116], [3.368, 4.92, 8.298], [4.182, 11.182, 3.31], [6.954, 3.097, 9.018], [2.506, 1.261, 9.386], [5.769, 5.515, 9.578], [6.946, 3.986, 3.291], [0.04, 8.538, 12.209], [9.547, 3.362, 9.773], [4.459, 6.236, 1.132]]}}, "notes_on_the_results": {"why_null": "Values of r2scan_gap_ev and hse06_gap_ev that aren't known to be sound are left out."}, "run_times": ["the first learned potential's quench at 0.5 K/ps in LAMMPS, 4 melts to a run, 4 runs (399 to 401 atoms): 4,825 to 6,165 s each on 4 vCPUs (AMD EPYC, Intel Xeon).", "the second learned potential's quench at 0.5 K/ps in LAMMPS, 16 melts to a run: 5,559 s on 16 vCPUs (AMD EPYC).", "the second learned potential's quench of small cells in LAMMPS, 6 cells to a run: 138 s on 8 vCPUs (AMD EPYC).", "r²SCAN-D3 relaxation of the atoms in the DFT code, 6 cells to a run: 612 s on 16 vCPUs (Intel Xeon).", "HSE06 single point, 6 cells to a run: 339 s on 16 vCPUs (Intel Xeon).", "r²SCAN-D3 single point, 6 cells to a run: 95 s on 16 vCPUs (Intel Xeon)."]}